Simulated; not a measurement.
{"material": "Fm-3m TiN(100) on I-42d AgInTe₂(001)", "family": "metals on semiconductors and insulators", "design": {"substrate": "AgInTe2", "film": "TiN", "fit": 1}, "method": "One abrupt interface between two stoichiometric slabs in vacuum, at 0 K, with the film strained to the substrate. Each crystal was relaxed beforehand in r²SCAN+rVV10 in VASP. The learned potential PET-MAD ranked its faces and endings, and with D3 chose the arrangement, and but for a ferromagnet set the film's thinning and inner displacements and each slab's far face, which DFT holds as they are. r²SCAN+rVV10 in our DFT code (PAW, 480 eV, dipole correction) relaxed up to 6 Å on each side of the interface, and the same atoms of each slab alone, for up to three pairs of endings. The values are those of the pair with the highest work of separation less what its two cuts cost in the potential. Band edges are those of the unstrained bulk crystals in HSE06, plus any spin–orbit shift from r²SCAN in VASP, lined up by the atoms' potentials in each slab's middle, and followed to the interface along any field there.", "check_against_measurements": {"summary": "The barriers were compared with published measurements on 249 pairs, whatever face was measured and with a pair's two barriers related by its measured gap, and were 0.45 eV off for electrons and 0.53 for holes (root mean square), with the largest misses on wide gaps. Their differences between two substrates under one metal beat predicting none, though for electrons only narrowly without the gaps of over 5 eV, but those between two metals on one substrate didn't: they were 0.44 eV off against 0.38, though 70% of those measured at 0.2 eV or more had the right sign. The works were compared with those of 62 pairs, mostly from liquid drops on ceramics or glass and then raised by 28% (the median by which the solid metals' calculated surface energies exceed their liquids' measured surface tensions), and were 0.76 J/m² too high on average, most of all on nitrides, SiC and diamond, and their differences were worse than predicting none (1.04 against 0.54 J/m²). The dipole is unchecked. Where two metals' barriers were calculated to differ by 0.65 eV or more, the measured difference was typically a third of that, so a ranking of metals is the calculation's, and may not hold in real contacts. The 25 electron barriers that were calculated at 0.6 eV or less, with 1.5 eV or more for holes, were 0.5 eV too low on average. About a fifth of the library was added after this comparison: most of its magnets, ordered alloys and semimetals, every crystal of over 24 atoms, and those with Pr, Nd or a noble gas. Eleven electron barriers with those metals, seven of them Cr's, were then 0.77 eV off, or 0.43 without Cr on BN, which was 2.2 eV too low. Three more were stopped unfinished.", "properties": {"electron barrier": {"bar": "missed, with an error in a change of substrate of 0.63 eV, against a bar of 0.40 and 1.31 for predicting no change", "least_change_taken_as_resolved": "0.65 eV"}, "hole barrier": {"bar": "missed, with an error in a change of substrate of 0.80 eV, against a bar of 0.40 and 1.71 for predicting no change", "least_change_taken_as_resolved": "0.8 eV"}}, "failed": {"a barrier's change between two metals on one substrate": "an error of 0.44 eV, against a bar of 0.40 and 0.38 for predicting no change", "work of separation": "an error in a change of 1.04 J/m², against a bar of 0.45 and 0.54 for predicting no change"}}, "known_limit": "An outer plane is only partly filled on AgInTe₂(001) (which keeps Te of a plane of Te₂). Such a face's bare levels may be far from a real surface's, and so may the line-up where the crystals hardly bond. Against measurements of liquid metals on crystals with a gap, this method's works of separation did worse than predicting no change. They are those of ideal, clean faces, and can be many times the measured ones, above all on diamond, SiC and nitrides. Our DFT code often warns that a k-mesh, which is shifted off Γ, lacks the crystal's symmetry. For 107 bulk crystals with that warning, the HSE06 gaps were within 0.1 eV of VASP's. Its effect on the slabs is untested.", "warnings": ["Nothing tests whether the two crystals would react, or whether this interface could be grown. Other faces, endings or oxygen contents can give very different values."], "caution": "Some of these results are doubtful; see the notes after them.", "substrate": {"formula": "AgInTe2", "space_group": "I-42d", "lattice_lengths_A": [6.496, 6.496, 12.691], "face": "(001)", "cells_in_the_ending": 1, "outer_planes_before_relaxing": "Te, AgIn at 1.6 Å", "hse06_gap_eV": 0.8, "spin_orbit_coupling_included": true, "bare_ionisation_energy_eV": 5.77, "bare_electron_affinity_eV": 4.97}, "film": {"formula": "TiN", "space_group": "Fm-3m", "lattice_lengths_A": [4.233, 4.233, 4.233], "face": "(100)", "cells_in_the_ending": 1, "outer_planes_before_relaxing": "TiN, TiN at 2.1 Å", "bare_work_function_eV": 2.82}, "fit": "5 cells of TiN(100) on 1 of AgInTe₂(001), with [031] along [100], in 42.2 Å² and 88 atoms; the film is strained by −2.9% and −2.9% in the plane and +1.2% along its normal", "values": {"electron_barrier_eV": 0.8, "hole_barrier_eV": -0.0, "work_of_separation_J_per_m2": 0.81, "shortest_distance_across_A": 2.87, "interface_dipole_eV": -2.95}, "standard_errors": {"electron_barrier_eV": 0.2, "hole_barrier_eV": 0.2}, "definitions": {"electron_barrier_eV": "The substrate's conduction edge less the Fermi level.", "hole_barrier_eV": "The Fermi level less the substrate's valence edge.", "work_of_separation_J_per_m2": "The energy to part the interface into two relaxed slabs, with the film still strained.", "shortest_distance_across_A": "The shortest distance between an atom of the substrate and one of the film.", "interface_dipole_eV": "How far joining raises the film's levels against the substrate's, from where a common vacuum level puts them.", "standard_errors": "Rough allowances for tied endings, a field in a slab or charge in r²SCAN's bands. They aren't statistical, and leave out the method's own error."}, "search": ["the learned potential PET-MAD, with D3's dispersion, relaxed 32 placings, and has a work of separation of 0.66 J/m² for this one", "AgInTe₂ ends, before relaxing and in one cell of its face, in Te, AgIn at 1.6 Å", "TiN ends, before relaxing and in one cell of its face, in TiN, TiN at 2.1 Å"], "other_endings": [], "bonding": "shortest distance across 2.87 Å (Ti–Te, the film's atom first); contacts within 1.17 times their covalent radii and 0.7 Å of both atoms' shortest: Ti–Te 4.7 per nm² at 2.87–2.88 Å, Ti–In 2.4 per nm² at 3.10 Å", "structure": {"cell_A": [[6.496, 0.0, 0.0], [0.0, 6.496, 0.0], [0.0, 0.0, 50.4]], "symbols": "Te Ag In Te Te Ag In Te Te Ag In Te Te Ag In Te Te Ag In Te Te Ag In Te Te Ag In Te Ti N Ti N Ti N Ti N Ti N Ti N Ti N Ti N Ti N Ti N Ti N Ti N Ti N Ti N Ti N Ti N Ti N Ti N Ti N Ti N Ti N Ti N Ti N Ti N Ti N Ti N Ti N Ti N Ti N Ti N", "substrate_atoms": 28, "positions_from_the_learned_potential_A": [[4.59, 5.43, 7.59], [4.15, 3.6, 9.45], [5.99, 6.09, 9.75], [1.65, 4.73, 10.89], [4.76, 1.65, 11.21], [3.06, 6.34, 12.65], [0.05, 3.26, 12.68], [4.87, 4.9, 14.25], [1.62, 1.6, 14.25], [0.0, 0.0, 15.83], [3.25, 3.25, 15.83], [4.9, 1.62, 17.42], [1.6, 4.87, 17.42], [0.0, 3.25, 19.01], [3.25, 0.0, 19.01], [1.62, 1.65, 20.59], [4.87, 4.84, 20.59], [3.25, 3.25, 22.18], [0.0, 0.0, 22.18], [1.65, 4.87, 23.77], [4.84, 1.62, 23.77], [3.14, 0.13, 25.39], [6.48, 3.28, 25.36], [4.55, 4.65, 26.82], [1.64, 1.78, 27.02], [6.43, 6.3, 27.71], [3.54, 2.93, 28.98], [1.71, 5.17, 29.48], [4.4, 0.57, 42.59], [5.05, 5.12, 42.81], [5.04, 5.12, 40.56], [4.4, 0.57, 40.58], [4.4, 0.57, 38.47], [5.05, 5.12, 38.43], [5.04, 5.12, 36.28], [4.4, 0.57, 36.33], [4.38, 0.57, 34.2], [5.05, 5.12, 34.18], [5.05, 5.12, 32.18], [4.4, 0.55, 31.96], [5.7, 3.17, 42.59], [6.35, 1.22, 42.81], [6.34, 1.22, 40.56], [5.7, 3.17, 40.58], [5.7, 3.17, 38.47], [6.35, 1.22, 38.43], [6.35, 1.22, 36.27], [5.7, 3.17, 36.34], [5.7, 3.17, 34.2], [6.34, 1.22, 34.17], [6.34, 1.22, 32.17], [5.71, 3.18, 31.97], [1.8, 1.87, 42.59], [2.45, 6.42, 42.81], [2.45, 6.42, 40.56], [1.8, 1.87, 40.58], [1.8, 1.87, 38.47], [2.45, 6.42, 38.43], [2.45, 6.42, 36.28], [1.8, 1.87, 36.33], [1.81, 1.87, 34.18], [2.45, 6.41, 34.14], [2.44, 6.4, 32.0], [1.79, 1.86, 31.94], [3.1, 4.47, 42.59], [3.75, 2.52, 42.81], [3.75, 2.52, 40.56], [3.1, 4.47, 40.58], [3.1, 4.47, 38.47], [3.75, 2.52, 38.43], [3.75, 2.52, 36.27], [3.1, 4.46, 36.35], [3.09, 4.46, 34.21], [3.75, 2.51, 34.13], [3.76, 2.51, 32.03], [3.13, 4.45, 32.11], [0.5, 5.77, 42.59], [1.15, 3.82, 42.81], [1.15, 3.82, 40.56], [0.5, 5.77, 40.58], [0.5, 5.77, 38.47], [1.15, 3.82, 38.43], [1.15, 3.82, 36.28], [0.5, 5.77, 36.35], [0.51, 5.76, 34.23], [1.15, 3.81, 34.14], [1.15, 3.83, 32.01], [0.46, 5.79, 32.13]], "relaxed_positions_A": [[4.59, 5.43, 7.59], [4.15, 3.6, 9.45], [5.99, 6.09, 9.75], [1.65, 4.73, 10.89], [4.76, 1.65, 11.21], [3.06, 6.34, 12.65], [0.05, 3.26, 12.68], [4.87, 4.9, 14.25], [1.62, 1.6, 14.25], [0.0, 0.0, 15.83], [3.25, 3.25, 15.83], [4.9, 1.62, 17.42], [1.6, 4.87, 17.42], [0.0, 3.25, 19.01], [3.25, 0.0, 19.01], [1.62, 1.65, 20.59], [4.87, 4.84, 20.59], [3.25, 3.25, 22.18], [0.0, 0.0, 22.18], [1.65, 4.87, 23.77], [4.84, 1.62, 23.77], [3.08, 0.17, 25.37], [6.46, 3.31, 25.36], [4.54, 4.71, 26.83], [1.61, 1.8, 27.04], [6.42, 6.34, 27.74], [3.56, 2.97, 28.98], [1.68, 5.16, 29.51], [4.4, 0.56, 42.59], [5.05, 5.11, 42.81], [5.05, 5.11, 40.56], [4.4, 0.56, 40.58], [4.4, 0.56, 38.46], [5.05, 5.11, 38.43], [5.05, 5.11, 36.28], [4.4, 0.56, 36.33], [4.37, 0.56, 34.2], [5.05, 5.11, 34.15], [5.05, 5.1, 32.15], [4.4, 0.54, 31.98], [5.7, 3.16, 42.59], [6.35, 1.21, 42.81], [6.35, 1.21, 40.56], [5.7, 3.16, 40.58], [5.7, 3.16, 38.46], [6.35, 1.21, 38.43], [6.35, 1.21, 36.26], [5.7, 3.16, 36.33], [5.7, 3.16, 34.2], [6.35, 1.21, 34.14], [6.35, 1.22, 32.15], [5.71, 3.17, 32.01], [1.8, 1.86, 42.59], [2.45, 6.41, 42.81], [2.45, 6.41, 40.56], [1.8, 1.86, 40.58], [1.8, 1.86, 38.46], [2.45, 6.41, 38.43], [2.45, 6.41, 36.28], [1.8, 1.86, 36.33], [1.82, 1.87, 34.18], [2.45, 6.41, 34.13], [2.44, 6.39, 31.98], [1.79, 1.85, 31.98], [3.1, 4.46, 42.59], [3.75, 2.51, 42.81], [3.75, 2.51, 40.56], [3.1, 4.46, 40.58], [3.1, 4.46, 38.46], [3.75, 2.51, 38.43], [3.75, 2.51, 36.27], [3.1, 4.46, 36.34], [3.09, 4.45, 34.19], [3.76, 2.51, 34.13], [3.76, 2.49, 32.03], [3.13, 4.44, 32.12], [0.5, 5.76, 42.59], [1.15, 3.81, 42.81], [1.15, 3.81, 40.56], [0.5, 5.76, 40.58], [0.5, 5.76, 38.46], [1.15, 3.81, 38.43], [1.16, 3.81, 36.28], [0.5, 5.76, 36.34], [0.52, 5.76, 34.21], [1.15, 3.8, 34.13], [1.15, 3.83, 32.01], [0.47, 5.78, 32.16]], "largest_force_eV_per_A": 0.051}, "notes_on_the_results": {"warnings": ["The Fermi level has reached r²SCAN's own valence band, whose carriers hold it back, so the barriers are less sure. The edges are read just behind the relaxed atoms.", "A negative barrier's size isn't reliable, since the edges were corrected after the charge had settled, and the k-mesh misses the band's extremum. It means that there is little or no barrier, and that the other is about the gap."]}, "run_times": ["structure search with the learned potential PET-MAD and D3 (88 atoms): 123 s on 16 vCPUs (AMD EPYC).", "r²SCAN+rVV10 potentials and edges of a bulk crystal in our DFT code (8 atoms): 6 s on 16 vCPUs (AMD EPYC).", "HSE06 band edges of a bulk crystal in our DFT code (8 atoms): 16 s on 16 vCPUs (AMD EPYC).", "r²SCAN+rVV10 relaxation of a slab in our DFT code, 3 runs (28 to 88 atoms): 45 to 315 s each on 16 vCPUs (AMD EPYC, Intel Xeon).", "r²SCAN+rVV10 single point of a slab in our DFT code, 3 runs (28 to 88 atoms): 42 to 230 s each on 16 vCPUs (AMD EPYC, Intel Xeon)."]}